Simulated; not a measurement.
{"series": "Ge in place of Mo at the dislocations of Mo", "what_changes": "the dislocation", "about": "These values are gathered from the members' own records, and the series may have further members that aren't given here. A pair of members is compared in the methods that have both. The methods disagree on it if two put it in opposite orders, each by more than any stated margin, and it's otherwise too close to tell if one is within that margin. Signs are counted likewise. A percentage is null where the mean size is within the margin. Agreement between methods doesn't show that they're right.", "quantities": [{"quantity": "the binding energy at the best place found, in eV (positive for attraction)", "methods_and_checks": ["Plane-wave PAW DFT, on periodic arrays of dislocations 1 to 4 nm apart. PBEsol relaxed the structures, or RPBE those of Fe, Co and Ni, and the other methods are single points. This kind of calculation narrowly missed its check against measurements. r²SCAN gave 9 of 13 bindings within a factor of 1.5 (median error 18%), while H in Al, N in Fe, O in Ta and Ag in Al were 36 to 70% too weak. Differences between like cases had 13 of 16 signs right, but a median error of 53%, where 50% was allowed. That covers only the hosts Al, Fe, Ni, Cu, Ag, Ta and W."], "members": [{"member": "1/2⟨111⟩ edge dislocation", "PBEsol": 0.88, "r²SCAN": 0.98, "RPBE": 0.87}, {"member": "1/2⟨111⟩ screw dislocation", "PBEsol": 0.63, "r²SCAN": 0.66, "RPBE": 0.64}, {"member": "1/2⟨111⟩ 71° mixed dislocation", "PBEsol": 0.86, "r²SCAN": 0.92, "RPBE": 0.83}, {"member": "⟨100⟩ edge dislocation", "PBEsol": 1.51, "r²SCAN": 1.62, "RPBE": 1.45}], "agreement": {"margin": 0.03, "all methods": {"on_each_member's_sign": {"agree": 4, "disagree": 0}, "on_each_pair's_order": {"agree": 5, "disagree": 0, "too_close_to_tell": 1}}, "r²SCAN against PBEsol": {"on_each_member's_sign": {"agree": 4, "disagree": 0}, "on_each_pair's_order": {"agree": 5, "disagree": 0, "too_close_to_tell": 1}, "mean_difference": 0.075, "mean_absolute_difference_as_percent_of_the_mean_size": 7.7, "mean_absolute_difference_in_changes_between_members_as_percent_of_their_mean_size": 10.5}, "RPBE against PBEsol": {"on_each_member's_sign": {"agree": 4, "disagree": 0}, "on_each_pair's_order": {"agree": 5, "disagree": 0, "too_close_to_tell": 1}, "mean_difference": -0.0225, "mean_absolute_difference_as_percent_of_the_mean_size": 2.8, "mean_absolute_difference_in_changes_between_members_as_percent_of_their_mean_size": 8.6}}}]}